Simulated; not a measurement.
{"property": "segregation of a dopant, solute or vacancy to a planar fault", "host": "Cu", "host_structure": "fcc", "fault": "top of the slip by 1/2[1 -1 0] on (1 1 0)", "guest": "Ta on a site of Cu", "series": ["Guests on sites of Cu at the top of the slip by 1/2[1 -1 0] on (1 1 0) in fcc Cu"], "definition": "A segregation energy is that of the cell with the guest at a site, less that with it at the reference, 10.8 Å from the fault's middle. A negative one means that the fault binds the guest. The crystal has slipped by 0.50 of the vector, where its energy is highest, so a negative one lowers the barrier to slip.", "method": "r²SCAN, with plane waves and PAW, in a fixed periodic cell of 136 sites, in which the faults lie 22 Å apart and the guest 8.8 Å from its images. The learned potential PET-MAD, which knows no charge, relaxed 15 starts, with the guest or its neighbours pushed off each site. r²SCAN relaxed every atom, from each ideal site, keeping each start's symmetry, with each atomic plane's centre held sideways. The plane waves faded out smoothly about a cutoff of 450 eV, with Gaussian smearing of 0.2 eV, and energies are taken to zero width. It was relaxed on 4×4×1 k-points, and its energy is on 7×7×2. The DFT code's search for lower electronic states ran on each final structure, on the coarser mesh, and included magnetic ones. PBEsol and RPBE repeated the main sites as single points on r²SCAN's structures, at 360 and 360 eV. The structures were scaled by 0.997 for PBEsol and 1.027 for RPBE, which brings the pure host to that functional's own volume. There is no spin–orbit coupling, and no vibration or temperature. Neighbours are listed out to 3.08 Å, or to 1.22 times the nearest one's distance if that is more.", "known_errors": "These segregation energies haven't been checked against measurements. Wider or longer cells, or denser k-meshes, moved the energies of ten substitutional solutes in nonmagnetic elemental metals by 0.005 eV (5%) on average, and at most by 0.02. Larger cells weren't tried in compounds. A search with three times the starts and no symmetry changed one of 13 cases drawn at random, none of them an interstitial, by over 0.01 eV. That was Ni in TiN, by 0.06, which can leave its site in several directions. A metal's expansion is an estimate, corrected by the finer mesh's stress and a guessed stiffness, and can differ by 0.05 Å from its relaxed structure's.", "doubts": ["Some of these results are doubtful; see the notes after them."], "segregation_energy_on_the_site_nearest_the_fault's_middle_eV": {"r2SCAN": 0.005, "PBEsol": 0.012, "RPBE": 0.058}, "agreement": "A method is within 0.01 of zero, so the sign is unsure. They span 0.053, or 212% of their mean size.", "lowest_site_near_the_fault": {"height_ang": -1.9, "segregation_energy_eV": {"r2SCAN": -0.163, "PBEsol": -0.172, "RPBE": -0.133}}, "sites": [{"height_ang": -0.75, "segregation_energy_eV": {"r2SCAN": 0.005, "PBEsol": 0.012, "RPBE": 0.058}, "r2SCAN": {"without_the_guest": {"neighbours_ang": "2 Cu at 2.328, 1 Cu at 2.465, 4 Cu at 2.476, 2 Cu at 2.528, 2 Cu at 2.932", "bader_charge_e": -0.02}, "neighbours_ang": "1 Cu at 2.442, 1 Cu at 2.447, 4 Cu at 2.612, 2 Cu at 2.634, 1 Cu at 2.665, 2 Cu at 2.816", "move_off_the_site_ang": 0.2, "bader_charge_e": 1.22, "segregation_on_the_coarser_mesh_eV": 0.006}}, {"height_ang": -1.9, "segregation_energy_eV": {"r2SCAN": -0.163, "PBEsol": -0.172, "RPBE": -0.133}, "r2SCAN": {"without_the_guest": {"neighbours_ang": "4 Cu at 2.476, 2 Cu at 2.528, 4 Cu at 2.551, 1 Cu at 2.557, 2 Cu at 2.932", "bader_charge_e": 0.01}, "neighbours_ang": "4 Cu at 2.573, 2 Cu at 2.585, 4 Cu at 2.627, 1 Cu at 2.670, 2 Cu at 2.835", "move_off_the_site_ang": 0.09, "bader_charge_e": 1.21, "segregation_on_the_coarser_mesh_eV": -0.17}}, {"height_ang": -3.21, "segregation_energy_eV": {"r2SCAN": -0.009}, "r2SCAN": {"without_the_guest": {"neighbours_ang": "1 Cu at 2.465, 1 Cu at 2.514, 4 Cu at 2.520, 2 Cu at 2.528, 4 Cu at 2.551", "bader_charge_e": 0.0}, "neighbours_ang": "1 Cu at 2.550, 2 Cu at 2.580, 4 Cu at 2.591, 5 Cu at 2.598", "move_off_the_site_ang": 0.03, "bader_charge_e": 1.18, "segregation_on_the_coarser_mesh_eV": -0.006}}, {"height_ang": -9.52, "segregation_energy_eV": {"r2SCAN": -0.032}, "r2SCAN": {"without_the_guest": {"neighbours_ang": "12 Cu at 2.529", "bader_charge_e": 0.0}, "neighbours_ang": "2 Cu at 2.581, 8 Cu at 2.589, 2 Cu at 2.595", "move_off_the_site_ang": 0.0, "bader_charge_e": 1.18, "segregation_on_the_coarser_mesh_eV": -0.062}}, {"height_ang": 10.78, "role": "the reference", "stands_at_eV": 0.0, "r2SCAN": {"without_the_guest": {"neighbours_ang": "12 Cu at 2.529", "bader_charge_e": 0.0}, "neighbours_ang": "2 Cu at 2.581, 10 Cu at 2.590", "move_off_the_site_ang": 0.0, "bader_charge_e": 1.18}}], "relaxation_volume_at_the_reference_from_the_cell's_pressure_r2SCAN_ang3": 7.8, "clean_fault_r2SCAN": {"energy_mJ_per_m2": 772, "expansion_along_the_normal_ang": 0.07, "volume_for_each_site_ang3": 11.47}, "perfect_crystal_r2SCAN": {"space_group": "Fm-3m (225)", "unstrained_cell_to_which_the_indices_refer": {"a_ang": 3.576, "b_ang": 3.576, "c_ang": 3.576, "alpha": 90.0, "beta": 90.0, "gamma": 90.0}, "bulk_modulus_at_fixed_shape_and_sites_GPa": 162}, "structures_r2SCAN": {"about": "The atoms are those nearest the guest, in Å from it, with z along the fault's normal.", "cell_ang": [[5.057, -7.151, 0.0], [5.057, 7.151, 0.0], [0.0, -1.788, 21.56]], "at_a_height_of_-0.75_ang": ["Ta 0.000 0.000 0.000", "Cu 0.000 1.930 1.497", "Cu 0.000 -1.936 1.496", "Cu 1.295 1.791 -1.391", "Cu -1.292 -1.791 -1.395", "Cu 1.292 -1.791 -1.395", "Cu -1.295 1.791 -1.391", "Cu 2.621 -0.002 -0.261", "Cu -2.621 -0.002 -0.261", "Cu 0.000 0.001 -2.665", "Cu 1.233 -0.002 2.532", "Cu -1.233 -0.002 2.532", "Cu 2.437 1.755 1.272", "Cu -2.436 -1.756 1.274", "Cu -2.437 1.755 1.272", "Cu 2.436 -1.756 1.274", "Cu 0.000 3.510 -0.209", "Cu 0.000 -3.511 -0.214", "Cu 2.537 0.000 -2.697", "Cu -2.537 0.000 -2.697", "Cu 0.000 1.816 3.864", "Cu 0.000 -1.817 3.864", "Cu 2.530 3.576 -0.191", "Cu -2.530 3.576 -0.191", "Cu 3.815 1.821 -1.371", "Cu -3.815 1.821 -1.371", "Cu 0.000 3.561 -2.687", "Cu 0.000 -3.563 -2.691", "Cu 3.786 0.000 2.419", "Cu -3.786 0.000 2.419"], "at_the_reference": ["Ta 0.000 0.000 0.000", "Cu 2.581 0.000 0.000", "Cu -2.581 0.000 0.000", "Cu 1.297 -1.828 1.295", "Cu 1.296 -1.827 -1.299", "Cu 1.296 1.827 1.299", "Cu 1.297 1.828 -1.295", "Cu -1.297 -1.828 1.295", "Cu -1.296 -1.827 -1.299", "Cu -1.296 1.827 1.299", "Cu -1.297 1.828 -1.295", "Cu 0.000 0.003 -2.593", "Cu 0.000 -0.003 2.593", "Cu 0.000 3.558 0.002", "Cu 0.000 -3.558 -0.002", "Cu 2.527 0.000 -2.536", "Cu 2.527 0.000 2.536", "Cu -2.527 0.000 -2.536", "Cu -2.527 0.000 2.536", "Cu -2.528 -3.576 0.000", "Cu -2.528 3.576 0.000", "Cu 0.000 -3.583 2.550", "Cu 0.000 3.583 -2.550", "Cu 3.804 -1.799 1.274", "Cu 3.804 1.799 -1.274", "Cu -3.804 -1.799 1.274", "Cu -3.804 1.799 -1.274", "Cu 0.000 3.583 2.552", "Cu 0.000 -3.583 -2.552", "Cu 1.259 -1.786 3.824"]}, "notes_on_the_results": {"doubts": ["The two farthest sites differ by 0.032 eV, or 20% of the largest energy near the fault, so the reference is that uncertain."]}, "run_times": ["r²SCAN relaxation of the perfect crystal, in the DFT code (1 atoms): 12 s on 8 vCPUs (AMD EPYC).", "r²SCAN single points of the perfect crystal, in the DFT code (17 atoms): 338 s on 8 vCPUs (AMD EPYC).", "r²SCAN relaxations and single points along a slip, in the DFT code (17 atoms): 1,095 s on 16 vCPUs (AMD EPYC).", "a search of a guest's sites and forms on the learned potential PET-MAD (136 atoms): 37 s on 16 vCPUs (Intel Xeon).", "r²SCAN runs of the wide cell without a guest, in the DFT code, 2 runs (136 atoms): 363 to 1,100 s each on 16 vCPUs (Intel Xeon).", "r²SCAN relaxation and single point of a guest at one site, in the DFT code, 5 runs (136 atoms): 1,414 to 4,306 s each on 16 vCPUs (AMD EPYC, AMD EPYC 9755, Intel Xeon).", "PBEsol search for the perfect crystal's volume, in the DFT code (1 atoms): 4 s on 8 vCPUs (AMD EPYC).", "PBEsol single points on r²SCAN's structures, in the DFT code, 3 runs (136 atoms): 1,227 to 1,271 s each on 16 vCPUs (AMD EPYC 9755).", "RPBE search for the perfect crystal's volume, in the DFT code (1 atoms): 6 s on 8 vCPUs (AMD EPYC).", "RPBE single points on r²SCAN's structures, in the DFT code, 3 runs (136 atoms): 388 to 922 s each on 16 vCPUs (AMD EPYC 9755, AMD EPYC 9R45, Intel Xeon 6975P-C)."]}